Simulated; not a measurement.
{"formula": "BaPdPt2", "space_group": "R-3m", "property": "plasma frequency and Fermi velocity", "method": {"name": "r²SCAN", "program": "The DFT code and BoltzTraP2 26.3.1", "known_error": "In our tests on 28 metals, its plasma frequencies missed the measured ones by 13% in the median and were mostly too high, most of all in the magnets Fe and FeSn, at 1.7 and 2.6 times the measured."}, "notes": ["BoltzTraP2 interpolated the bands from 663 irreducible k-points. The sums over the Fermi surface are at 300 K, without spin–orbit coupling. The plasma frequency is Drude's, unscreened. All electrons are taken to have one mean free path λ, which isn't calculated. Correlations that make electrons heavier are left out."], "structure": {"cell": {"a": 5.545, "c": 27.383}, "sites": [["Ba", "3a", 0, 0, 0], ["Ba", "6c", 0, 0, 0.1405], ["Pd", "3b", 0, 0, 0.5], ["Pd", "6c", 0, 0, 0.3317], ["Pt", "18h", 0.1668, 0.8332, 0.415]], "relaxed_in": "r²SCAN", "starting_structure": "a guess, made by putting other elements into another crystal's structure, and relaxing or resizing it with learned potentials"}, "values": {"plasma_frequency_eV": 2.63, "rms_fermi_velocity_1e5_m_per_s": 2.92, "resistivity_times_mean_free_path_1e-16_ohm_m2": 24.3, "lowest_plasma_frequency_eV": 1.28, "highest_plasma_frequency_eV": 3.09, "resistivity_times_mean_free_path_along_best_axis_1e-16_ohm_m2": 18.1, "resistivity_times_mean_free_path_along_worst_axis_1e-16_ohm_m2": 78.7}, "ground_state": {"method": "r²SCAN", "program": "dft", "energy_above_hull_meV_per_atom": 0, "magnetic_order": "none"}, "notes_on_the_results": {"notes": ["The plasma frequency is 3.09 eV in the ab plane and 1.28 along c, with a root mean square of 2.63. On their own k-mesh, these sums have 0.63 states per eV and atom at the Fermi level.", "The resistivity times λ is 18.1 × 10⁻¹⁶ Ω m² in the ab plane and 78.7 along c, with a harmonic mean of 24.3."]}, "run_times": {"this_property": ["r²SCAN single point with band energies (12 atoms, 196 k-points, bands at 42 k-points): 49 s on 4 vCPUs (Intel Xeon).", "r²SCAN single point with band energies, 6 runs (12 atoms, 196 k-points): from 22 s (bands at 663 k-points) to 66 s (bands at 266 k-points) on 16 vCPUs, summing to 3.8 min.", "BoltzTraP2, band interpolation and Boltzmann transport, 4 runs (12 atoms, 7 bands): from 3 s (42 irreducible k-points) to 5 s (663 irreducible k-points) on 4 vCPUs (AMD EPYC), summing to 14 s.", "Together these used 65 vCPU-minutes."]}}